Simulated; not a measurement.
{"title": "Ordered monolayers of R–SH (R = 12,12,12-trifluorododecyl) on bare Pt(111)", "method": "Plane-wave PAW DFT in VASP 6.6.1, at 0 K with no vibrations. rev-vdW-DF2 relaxed the structures, and r²SCAN+rVV10, optB88-vdW and BEEF-vdW are single points on those. The three vdW-DFs use VASP's recommended PAW datasets at 500 eV, and r²SCAN+rVV10 harder ones at 600 eV. The single points have real-space projectors, a dipole correction and on a metal a finer mesh of k-points than the relaxations. Smearing is Gaussian, of 0.15 eV on a metal and otherwise 0.03, and energies are extrapolated to none. At each density, rigid molecules with extended chains were packed from random starts, the learned potential PET-MAD-S with D3 relaxed and varied the best of those, and DFT relaxed the lowest few. The free molecule is the lowest of up to four conformers, with its chain extended.", "known_errors": "This kind of calculation missed our marks against measured monolayers, each of which was compared at its measured density, or else at the one with the lowest energy per molecule. For 33 layers the change of work function was off by 0.5 to 0.6 eV (69 to 87%, by the functional), mostly too negative, which is about as poor as guessing one value. Only 8 of those were measured from a clean face, and there rev-vdW-DF2 was off by 0.4 eV (56%). The tilts of 22 were off by 23° (109%), mostly too large. The thicknesses of 13 were off by 18%, and the densities of 18 by 19%, both mostly too small. The energies are unchecked. A second, harder search of 55 random layers found a packing over 0.1 eV lower for 3 of them, by up to 0.3 eV (16%). It moved their changes of work function, which depend strongly on the packing, by about 0.14 eV (12%) on average, and by up to 1.6 eV. Finer k-points moved 16 layers' energies by at most 0.02 eV (0.3% on average). The layer is a perfect crystal with at most three molecules in its cell, on a flat face. So small a cell can space the heads unevenly, which overstates a layer's crowding. A real layer has disordered chains, domains and pinholes, and may rebuild the face, as thiolates do on Cu, Ag and Au by binding adatoms. The search started from the stated form of the head, with acidic protons free to move, so another form may be lower. No barrier to forming the layer, or to its falling apart, was calculated. The energies leave out the entropy that a gas loses on binding, and any solvent, so they don't by themselves say which density forms. ", "face": {"name": "bare Pt(111)", "made": "The slab was cut from the bulk crystal, with 4 atomic layers. The lowest 2 are held at the bulk's places. It keeps the lattice constants of r²SCAN+rVV10, and was relaxed again in each layer's own cell."}, "molecule": {"formula": "C₁₂H₂₃F₃S", "smiles": "SCCCCCCCCCCCC(F)(F)F", "R": "12,12,12-trifluorododecyl"}, "equation": "R–SH → RS* + ½ H₂", "notation": "* marks what is on the face, and a negative energy is downhill from the clean face and the gas. A tilt is from the face's normal, and the thickness runs from the clean face's highest atom to each molecule's highest, both other than H, and is averaged over the cell's molecules. The change of work function is that of the vacuum level over the face, against that under the slab.", "layers": [{"molecules_per_nm²": 5.0, "area_per_molecule_Å²": 20.0, "molecules_in_the_cell": 1, "k_points": "10×10", "energy_of_the_equation_per_molecule_eV": {"rev-vdW-DF2": -2.35, "r²SCAN+rVV10": -2.55, "optB88-vdW": -2.71, "BEEF-vdW": -1.61}, "energy_per_area_in_rev-vdW-DF2_eV_per_nm²": -11.7, "change_of_work_function_eV": {"rev-vdW-DF2": -0.59, "r²SCAN+rVV10": -0.56, "optB88-vdW": -0.54, "BEEF-vdW": -0.39}, "work_function_of_the_clean_slab_eV": {"rev-vdW-DF2": 5.98, "r²SCAN+rVV10": 5.84, "optB88-vdW": 5.99, "BEEF-vdW": 5.92}, "tilt_of_each_tail_degrees": [30], "thickness_Å": 16.3, "gauche_bonds_within_the_cell's_tails": 0, "each_molecule's_bonds_to_the_face_Å": ["S–Pt 2.31, S–Pt 2.31, S–Pt 2.93"], "packings_relaxed_with_the_potential": 51, "DFT's_other_packings_above_it_eV_per_molecule": [0.06, 0.08]}, {"molecules_per_nm²": 4.28, "area_per_molecule_Å²": 23.4, "molecules_in_the_cell": 2, "k_points": "4×9", "energy_of_the_equation_per_molecule_eV": {"rev-vdW-DF2": -2.53, "r²SCAN+rVV10": -2.73, "optB88-vdW": -2.87, "BEEF-vdW": -1.91}, "energy_per_area_in_rev-vdW-DF2_eV_per_nm²": -10.8, "change_of_work_function_eV": {"rev-vdW-DF2": -0.5, "r²SCAN+rVV10": -0.46, "optB88-vdW": -0.45, "BEEF-vdW": -0.31}, "work_function_of_the_clean_slab_eV": {"rev-vdW-DF2": 5.99, "r²SCAN+rVV10": 5.84, "optB88-vdW": 6.0, "BEEF-vdW": 5.92}, "tilt_of_each_tail_degrees": [40, 40], "thickness_Å": 14.6, "gauche_bonds_within_the_cell's_tails": 0, "each_molecule's_bonds_to_the_face_Å": ["S–Pt 2.30, S–Pt 2.31", "S–Pt 2.32, S–Pt 2.33"], "packings_relaxed_with_the_potential": 80, "DFT's_other_packings_above_it_eV_per_molecule": [0.02, 0.08]}, {"molecules_per_nm²": 3.75, "area_per_molecule_Å²": 26.7, "molecules_in_the_cell": 1, "k_points": "9×9", "energy_of_the_equation_per_molecule_eV": {"rev-vdW-DF2": -2.63, "r²SCAN+rVV10": -2.83, "optB88-vdW": -2.96, "BEEF-vdW": -2.01}, "energy_per_area_in_rev-vdW-DF2_eV_per_nm²": -9.9, "change_of_work_function_eV": {"rev-vdW-DF2": -1.02, "r²SCAN+rVV10": -1.0, "optB88-vdW": -0.97, "BEEF-vdW": -0.86}, "work_function_of_the_clean_slab_eV": {"rev-vdW-DF2": 5.97, "r²SCAN+rVV10": 5.83, "optB88-vdW": 5.98, "BEEF-vdW": 5.91}, "tilt_of_each_tail_degrees": [47], "thickness_Å": 13.5, "gauche_bonds_within_the_cell's_tails": 0, "each_molecule's_bonds_to_the_face_Å": ["S–Pt 2.31, S–Pt 2.32, S–Pt 2.90"], "packings_relaxed_with_the_potential": 61, "DFT's_other_packings_above_it_eV_per_molecule": [0.01, 0.04]}], "between_the_densities": {"molecules_per_nm²_with_the_lowest_energy_per_molecule": {"rev-vdW-DF2": 3.75, "r²SCAN+rVV10": 3.75, "optB88-vdW": 3.75, "BEEF-vdW": 3.75}, "one_density_is_within_0.05_eV_of_the_lowest_in_every_method": true, "energy_of_each_added_molecule_eV": {"from 3.75 to 4.28 per nm²": {"rev-vdW-DF2": -1.8, "r²SCAN+rVV10": -2.0, "optB88-vdW": -2.3, "BEEF-vdW": -1.3}, "from 4.28 to 5.00 per nm²": {"rev-vdW-DF2": -1.3, "r²SCAN+rVV10": -1.5, "optB88-vdW": -1.7, "BEEF-vdW": 0.2}}, "note": "An added molecule's energy is a small difference between two layers, which magnifies their errors several times."}, "structure_of_one_layer": {"molecules_per_nm²": 4.28, "cell_Å": [[-9.715, -2.404, 0.0], [0.0, -4.807, 0.0], [0.0, 0.0, 42.0]], "atoms_Å": ["Pt -2.78 -3.21 1.00 held", "Pt -1.39 -4.01 3.27 held", "Pt 0.01 -0.08 5.62", "Pt -8.30 -3.23 7.99", "Pt 0.00 -3.21 1.00 held", "Pt -8.33 -6.41 3.27 held", "Pt -6.95 -2.37 5.59", "Pt -5.47 -3.22 7.75", "Pt -1.39 -0.80 1.00 held", "Pt 0.00 -1.60 3.27 held", "Pt -8.31 -4.82 5.53", "Pt -6.87 -5.67 7.95", "Pt -6.94 -5.61 1.00 held", "Pt -5.55 -1.60 3.27 held", "Pt -4.13 -2.40 5.50", "Pt -2.75 -3.30 7.95", "Pt -8.33 -3.21 1.00 held", "Pt -6.94 -4.01 3.27 held", "Pt -5.55 -4.82 5.51", "Pt -4.15 -5.63 7.79", "Pt -5.55 -3.21 1.00 held", "Pt -4.16 -4.01 3.27 held", "Pt -2.74 -4.77 5.60", "Pt -1.32 -0.86 8.03", "Pt -4.16 -5.61 1.00 held", "Pt -2.78 -1.60 3.27 held", "Pt -1.38 -2.41 5.55", "Pt 0.04 -3.27 7.76", "S -7.63 -4.50 9.79", "C -6.36 -3.59 10.78", "C -5.47 -4.53 11.57", "C -4.67 -3.77 12.63", "C -3.77 -4.67 13.47", "C -3.05 -3.92 14.59", "C -2.14 -4.81 15.44", "C -1.42 -4.05 16.56", "C -0.51 -4.93 17.41", "C 0.23 -4.14 18.50", "C 1.12 -5.02 19.38", "C 1.79 -4.21 20.49", "C 2.61 -5.07 21.43", "F 3.29 -4.33 22.34", "F 1.84 -5.97 22.11", "F 3.56 -5.81 20.74", "H -6.97 -2.95 11.45", "H -5.77 -2.92 10.12", "H -4.78 -5.05 10.86", "H -6.07 -5.32 12.05", "H -4.06 -2.98 12.14", "H -5.38 -3.24 13.30", "H -4.37 -5.49 13.91", "H -3.03 -5.17 12.81", "H -3.80 -3.44 15.24", "H -2.45 -3.10 14.16", "H -2.74 -5.64 15.88", "H -1.39 -5.30 14.79", "H -0.83 -3.22 16.11", "H -2.17 -3.56 17.21", "H -1.10 -5.74 17.87", "H 0.24 -5.43 16.76", "H -0.52 -3.63 19.14", "H 0.83 -3.34 18.04", "H 0.51 -5.82 19.83", "H 1.88 -5.52 18.76", "H 2.48 -3.45 20.07", "H 1.05 -3.69 21.11", "S -2.33 -1.98 9.81", "C -1.18 -2.98 10.85", "C -0.55 -2.19 11.98", "C 0.37 -3.10 12.81", "C 1.15 -2.36 13.90", "C 2.06 -3.30 14.70", "C 2.85 -2.59 15.80", "C 3.74 -3.54 16.60", "C 4.49 -2.85 17.74", "C 5.36 -3.80 18.56", "C 6.03 -3.11 19.75", "C 6.88 -4.08 20.58", "C 7.56 -3.41 21.74", "F 8.37 -4.26 22.43", "F 8.35 -2.35 21.33", "F 6.66 -2.89 22.63", "H -0.41 -3.43 10.19", "H -1.81 -3.81 11.23", "H -1.32 -1.74 12.62", "H 0.04 -1.35 11.55", "H -0.24 -3.90 13.27", "H 1.08 -3.60 12.13", "H 1.76 -1.56 13.44", "H 0.45 -1.85 14.58", "H 2.76 -3.81 14.01", "H 1.44 -4.10 15.16", "H 3.47 -1.79 15.35", "H 2.15 -2.07 16.48", "H 3.11 -4.35 17.02", "H 4.46 -4.03 15.93", "H 5.12 -2.03 17.33", "H 3.76 -2.35 18.41", "H 6.13 -4.24 17.90", "H 4.74 -4.64 18.92", "H 6.66 -2.28 19.39", "H 5.26 -2.67 20.40", "H 6.27 -4.90 20.99", "H 7.68 -4.54 19.96"]}, "run_times": ["rev-vdW-DF2 relaxation of a molecule in VASP, with the learned potential PET-MAD-S choosing the steps, 2 runs (39 atoms): 361 to 436 s each on 32 vCPUs (AMD EPYC).", "single points of a molecule in VASP, in rev-vdW-DF2, optB88-vdW, BEEF-vdW (39 atoms): 687 s on 32 vCPUs (AMD EPYC).", "single points of a molecule in VASP, in r²SCAN+rVV10 (39 atoms): 349 s on 32 vCPUs (AMD EPYC).", "rev-vdW-DF2 relaxation of a molecule in VASP, with the learned potential PET-MAD-S choosing the steps (2 atoms): 160 s on 8 vCPUs (AMD EPYC).", "single points of a molecule in VASP, in rev-vdW-DF2, optB88-vdW, BEEF-vdW (2 atoms): 206 s on 8 vCPUs (AMD EPYC).", "single points of a molecule in VASP, in r²SCAN+rVV10 (2 atoms): 183 s on 8 vCPUs (AMD EPYC).", "search over packings with the learned potential PET-MAD-S and D3, 2 runs (50 to 54 atoms): 170 to 232 s each on 16 vCPUs (AMD EPYC, Intel Xeon).", "rev-vdW-DF2 relaxation in VASP, with the learned potential PET-MAD-S choosing the steps, 10 runs (12 to 50 atoms): 938 to 2,157 s each on 16 vCPUs (AMD EPYC).", "single points in VASP, in rev-vdW-DF2, optB88-vdW, BEEF-vdW, 5 runs (12 to 50 atoms): 1,531 to 2,517 s each on 16 vCPUs (AMD EPYC, Intel Xeon).", "single points in VASP, in r²SCAN+rVV10, 6 runs (12 to 104 atoms): 3,893 to 9,096 s each on 32 vCPUs (AMD EPYC, Intel Xeon).", "single points in VASP, in rev-vdW-DF2, with spin (50 atoms): 1,016 s on 16 vCPUs (Intel Xeon).", "search over packings with the learned potential PET-MAD-S and D3 (104 atoms): 510 s on 32 vCPUs (AMD EPYC).", "rev-vdW-DF2 relaxation in VASP, with the learned potential PET-MAD-S choosing the steps, 6 runs (54 to 104 atoms): 1,008 to 3,953 s each on 32 vCPUs (AMD EPYC, Intel Xeon).", "single points in VASP, in rev-vdW-DF2, optB88-vdW, BEEF-vdW, 3 runs (54 to 104 atoms): 1,620 to 3,395 s each on 32 vCPUs (AMD EPYC).", "single points in VASP, in rev-vdW-DF2, with spin, 2 runs (54 to 104 atoms): 1,012 to 1,495 s each on 32 vCPUs (AMD EPYC, Intel Xeon)."]}